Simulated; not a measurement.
{"reaction": "MoH2Cp2 + Si(NH2)3 → MoHCp2 + SiH(NH2)3", "site": "Si(NH2)3 stands for a K centre, which is a threefold Si with an unpaired electron. The surface is silicon nitride.", "what": "Abstraction. It breaks Mo–H, and makes Si–H.", "abbreviations": {"Cp": "cyclopentadienyl, C5H5"}, "about": "In area-selective deposition, unwanted growth often starts at a few sites or flaws of the surface that should stay bare. This is one first reaction at such a site, of a precursor, a fragment of one, an inhibitor, a co-reactant or a by-product. The second reactant is a small molecule that stands for one site of a surface, and its other groups only cap the bonds that would go on into the solid. It's free in the gas, so it lacks the solid's stiffness, crowding and neighbouring sites, and a cap that bends round and binds can set a value or a trend. Each molecule is taken as a monomer, though some dimerise, as many of Al's do. The entropies and rates are those of two free molecules, so they don't give a chance of sticking to a surface. The reaction was listed by rule, so the same pair may react faster in another way, and its molecules may never have been made. A complex may be held by a cap, and needn't be the lowest. Formulas show which atoms were joined at the start, and no multiple bonds.", "method": {"program": "PySCF 2.15.1, in Gaussian basis sets with density fitting. Elements beyond Kr have scalar-relativistic core potentials, and lighter ones no relativity.", "search": "The learned potential OrbMol-v2 searched each molecule's shapes, conformers and spins. It sought the path from random guesses with the bonds half made, and by drawing the free molecules together, and followed each saddle down on both sides. Isomers of one complex are taken to interconvert freely.", "structures": "The lowest few forms of each molecule and the lowest path's saddles were relaxed in ωB97X-D3(BJ), in def2-TZVP with def2-SVP on C and H. So were that path's intermediates, and the reactants' complex and the deepest one where the potential binds them by over 34 kJ/mol, in one whole spin. That functional also gave the harmonic vibrations (by finite differences), the dipoles, the Mayer bond orders and the Hirshfeld charges, whose free atoms are spherical, spin-restricted Hartree–Fock ones.", "energies": "Single points on those structures in def2-TZVPD, with no counterpoise correction. ωB97M-V is the main method, and each molecule has the spin that is lowest in it. Open shells are unrestricted, and so is a singlet saddle, pair's complex or molecule with a partly filled d shell, where ωB97X-D3(BJ) finds that lower. Those states were tested for stability only in that functional, from which the others start. The d⁰ molecules of Cr, Ru and Os were tested too, unless a doubt says otherwise, but are taken as open shells only where all four functionals prefer that by 8 kJ/mol or more, since exact exchange favours it. Other singlet molecules are restricted and untested. r²SCAN has no exact exchange, and usually puts barriers too low. Spin–orbit coupling is left out, but for the levels of free O, OH and halogen atoms, which are from separate first-order PBE0 runs in our DFT code.", "thermal_terms": "Ideal gases at 1 bar, of rigid rotors with unscaled harmonic vibrations, each in one conformer. The entropy of modes under about 100 cm⁻¹ is damped by Grimme's formula. All the methods share these terms.", "rates": "Transition-state theory from the free reactants over each saddle, with Eckart's tunnelling. That is in series with their meeting, as hard spheres 5 Å across, and with the products' parting, by detailed balance with such a meeting (or for a single product, with its falling apart at kT/h). They're forward rates, in the limit of high pressure, with any complex in a steady state. An error of 10 kJ/mol changes one eightfold at 300 °C. The shared entropies' error can be tenfold too, and isn't in the spread."}, "known_errors": ["Against measurements on small molecules, ωB97M-V missed three of our five marks. Its reaction enthalpies are off by 7 kJ/mol on average (8%) in 27 cases with no transition metal, which passed, and by 20 (24%) in 14 with one, which missed. Its 16 rates of abstraction are off threefold on average, which passed. Its 12 other rates are off twentyfold, and their changes between like cases by 106%, which missed. The worst are its only two of transition metals: Ti(NMe2)4 with NH3 is ten million times too slow, for no known reason, and Fe(CO)4 with H2, which changes spin, 20,000 times too fast. Its 20 activation energies are off by 7 kJ/mol (42%), which missed. In that order CCSD(T), which lacks that Ti case, is off by 6%, 16%, elevenfold, eightfold and 21%. Four more cases have no calculated rate. Nearly all the rates are of silanes and germanes, and none is of Mo, W, Ru, Rh or Ir, nor of an exchange between centres, a silylation, an addition to an oxo or a transfer of O.", "In 47 random cases with a rate, most of them small, a separate search from other random starts gave one over ten times higher in 1 (2%), by 300,000 times, and over ten times lower in 2.", "DFT refines only the potential's lowest saddle for a stage, unless that fails. ", "No site's model was checked against a measurement on a surface. So a small difference between two sites may be chance."], "molecules": {"MoH2Cp2": {"spin": "singlet", "reacting_bonds": ["Mo–H 1.67 Å, order 0.84"], "charges_e": ["Mo +0.35"], "dipole_D": 1.38, "symmetry_number": 2}, "Si(NH2)3": {"spin": "doublet", "dipole_D": 0.23, "symmetry_number": 3}, "MoHCp2": {"spin": "doublet", "charges_e": ["Mo +0.36"], "dipole_D": 0.87, "symmetry_number": 2}, "SiH(NH2)3": {"spin": "singlet", "reacting_bonds": ["Si–H 1.49 Å, order 0.95"], "charges_e": ["Si +0.42"], "dipole_D": 1.11, "symmetry_number": 1}}, "reaction_enthalpy_at_298_K_kJ_mol": {"ωB97M-V": -127.4, "PW6B95-D3(BJ)": -113.2, "PBE0-D3(BJ)": -107.5, "r²SCAN-D4": -98.8, "range": "28.6 kJ/mol, 26% of their mean size", "signs": "agree"}, "of_which_zero_point_kJ_mol": 0.8, "reaction_entropy_at_298_K_J_mol_K": 1.2, "ωB97M-V_reaction_free_energy_at_1_bar_kJ_mol": {"100 °C": -127.8, "200 °C": -127.8, "300 °C": -127.7, "400 °C": -127.7}, "paths": [{"whole_spin": "doublet", "tries": 224, "path": "The lowest found. A lower one may exist.", "stages": [{"saddle_between": "the reactants' complex and the products' complex, by descents in DFT", "imaginary_mode_cm-1": "415i", "enthalpy_over_the_free_reactants_at_298_K_kJ_mol": {"ωB97M-V": -62.0, "PW6B95-D3(BJ)": -55.7, "PBE0-D3(BJ)": -44.5, "r²SCAN-D4": -36.2, "range": "25.8 kJ/mol, 52% of their mean size", "signs": "agree"}, "of_which_zero_point_kJ_mol": 4.0, "entropy_at_298_K_J_mol_K": -176.3, "parting": ["Mo–H 1.95 Å, order 0.28"], "forming": ["Si–H 1.54 Å, order 0.68"], "other_bonds_between_the_two": ["Mo–Si 2.98 Å, order 0.32"], "charge_on_the_first_reactants_atoms_e": -0.06, "spin_on_them": 0.94, "structure_Å": "Mo 0.00 0.00 0.00; C -1.97 0.69 -1.20; H -1.91 1.39 -2.03; C -1.87 -0.74 -1.29; H -1.67 -1.31 -2.19; C -2.05 -1.28 0.01; H -2.05 -2.33 0.28; C -2.30 -0.18 0.89; H -2.48 -0.27 1.97; C -2.31 1.01 0.14; H -2.43 2.02 0.54; C 0.90 1.89 0.89; H 0.65 2.90 0.57; C 1.99 1.10 0.42; H 2.68 1.41 -0.37; C 2.01 -0.14 1.11; H 2.71 -0.95 0.94; C 0.92 -0.14 2.04; H 0.71 -0.93 2.76; C 0.25 1.13 1.91; H -0.60 1.46 2.50; H 0.75 0.36 -1.49; H 0.45 -1.83 -0.51; N 1.46 -3.72 -1.96; H 1.99 -4.21 -1.26; H 0.65 -4.27 -2.23; Si 1.27 -2.01 -1.80; N 2.90 -1.51 -1.54; H 3.11 -0.53 -1.50; H 3.59 -2.00 -2.11; N 0.43 -1.63 -3.26; H 0.20 -0.67 -3.45; H 0.75 -2.11 -4.09"}], "lowest_complexes_found": [{"what": "the reactants' complex", "enthalpy_over_the_free_reactants_at_298_K_kJ_mol": {"ωB97M-V": -117.7, "PW6B95-D3(BJ)": -108.0, "PBE0-D3(BJ)": -106.9, "r²SCAN-D4": -98.7, "range": "19.0 kJ/mol, 18% of their mean size", "signs": "agree"}, "entropy_at_298_K_J_mol_K": -178.2, "parting": ["Mo–H 1.69 Å, order 0.67"], "forming": ["Si–H 1.92 Å, order 0.26"], "other_bonds_between_the_two": ["Mo–Si 2.51 Å, order 0.74", "H–Si 1.97 Å, order 0.22"], "charge_on_the_first_reactants_atoms_e": 0.08, "spin_on_them": 0.97}]}], "rates": {"°C": [100, 200, 300, 400], "log10_rate_constant_cm3_per_molecule_and_s": {"ωB97M-V": [-9.5, -9.6, -10.0, -10.7], "PW6B95-D3(BJ)": [-9.5, -9.8, -10.5, -11.2], "PBE0-D3(BJ)": [-9.8, -10.8, -11.5, -12.1], "r²SCAN-D4": [-10.7, -11.7, -12.3, -12.7], "range": [1.2, 2.1, 2.3, 2.0]}, "ωB97M-V_log10_chance_per_collision": [0.0, -0.1, -0.6, -1.3], "ωB97M-V_limited_at_300_°C_by": "a saddle", "ωB97M-V_tunnelling_factor_at_the_highest_saddle": [1.0, 1.0, 1.0, 1.0]}, "doubts": ["Some of these results are doubtful; see the notes after them."], "notes_on_the_results": {"doubts": ["Its highest saddle lies below the free reactants in electronic energy, where transition-state theory overstates the rate. No barrier was sought on the way into the complex before it."]}, "run_times": ["search over shapes, conformers and spins, with the learned potential OrbMol-v2, 4 runs (10 to 23 atoms): 23 to 190 s each on 4 vCPUs (AMD EPYC, Intel Xeon).", "ωB97X-D3(BJ) relaxations and vibrations, and single points in four functionals, in PySCF, 4 runs (10 to 23 atoms): 147 to 4,331 s each on 8 vCPUs (AMD EPYC, Intel Xeon).", "search for a reaction's path, with the learned potential OrbMol-v2, 2 runs (33 atoms): 2,304 to 2,382 s each on 16 vCPUs (AMD EPYC).", "ωB97X-D3(BJ) saddle search and vibrations, and single points in four functionals, in PySCF (33 atoms): 21,319 s on 16 vCPUs (Intel Xeon).", "ωB97X-D3(BJ) relaxation of a complex, its vibrations, and single points in four functionals, in PySCF (33 atoms): 13,126 s on 16 vCPUs (AMD EPYC)."]}